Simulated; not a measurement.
{"series": "Adsorption of the compounds MMe3 on α-cristobalite SiO₂(101) with 4.9 Si–H per nm²", "what_changes": "the central atom M", "about": "These values are gathered from the members' own records, and the series may have further members that aren't given here. A pair of members is compared in the methods that have both. The methods disagree on it if two put it in opposite orders, each by more than any stated margin, and it's otherwise too close to tell if one is within that margin. Signs are counted likewise. A percentage is null where the mean size is within the margin. Agreement between methods doesn't show that they're right.", "quantities": [{"quantity": "adsorption energy, in eV", "methods_and_checks": ["Plane-wave PAW DFT, with one adsorbate in a periodic slab's cell. A learned potential proposed the poses, r²SCAN+rVV10 relaxed the best, and the other functionals took its lowest structure, which they relaxed again on metals and left as it was elsewhere, so another form may be lower in them. Each value is for the lowest structure found in which the adsorbate stays whole, counted from the clean slab and the free adsorbate, and is negative for binding. A member that reacted in every start, or in effect in its lowest structure, is missing. Reactions weren't searched for and no barrier was calculated, so a member with no remark on a lower product may be only metastable too. Members can also differ in their cell, as each one's coverage shows, and unlike surfaces in their slab's thickness and in how fully they're ended."], "members": [{"member": "AlMe3", "note": "0.6 per nm²; Al bonded to the surface's O at 2.20 Å; counted from the monomer, though its vapour can be largely dimers; its class is unchecked against measurements", "r²SCAN+rVV10": -0.58, "rev-vdW-DF2": -0.47, "RPBE-D3": -0.44, "HSE06-D3": -0.64, "ωB97M-V": -0.63}, {"member": "GaMe3", "note": "0.6 per nm²; no bond to the surface; its class is unchecked against measurements", "r²SCAN+rVV10": -0.47, "rev-vdW-DF2": -0.38, "RPBE-D3": -0.41, "HSE06-D3": -0.53, "ωB97M-V": -0.51}, {"member": "InMe3", "note": "0.6 per nm²; In partly bonded to the surface's O at 2.71 Å; its class is unchecked against measurements", "r²SCAN+rVV10": -0.56, "rev-vdW-DF2": -0.45, "RPBE-D3": -0.46, "HSE06-D3": -0.62, "ωB97M-V": -0.6}], "agreement": {"margin": 0.05, "all methods": {"on_each_member's_sign": {"agree": 3, "disagree": 0}, "on_each_pair's_order": {"agree": 0, "disagree": 0, "too_close_to_tell": 3}}, "rev-vdW-DF2 against r²SCAN+rVV10": {"on_each_member's_sign": {"agree": 3, "disagree": 0}, "on_each_pair's_order": {"agree": 2, "disagree": 0, "too_close_to_tell": 1}, "mean_difference": 0.103, "mean_absolute_difference_as_percent_of_the_mean_size": 19.3, "mean_absolute_difference_in_changes_between_members_as_percent_of_their_mean_size": 18.2}, "RPBE-D3 against r²SCAN+rVV10": {"on_each_member's_sign": {"agree": 3, "disagree": 0}, "on_each_pair's_order": {"agree": 0, "disagree": 0, "too_close_to_tell": 3}, "mean_difference": 0.1, "mean_absolute_difference_as_percent_of_the_mean_size": 18.6, "mean_absolute_difference_in_changes_between_members_as_percent_of_their_mean_size": 72.7}, "HSE06-D3 against r²SCAN+rVV10": {"on_each_member's_sign": {"agree": 3, "disagree": 0}, "on_each_pair's_order": {"agree": 2, "disagree": 0, "too_close_to_tell": 1}, "mean_difference": -0.06, "mean_absolute_difference_as_percent_of_the_mean_size": 11.2, "mean_absolute_difference_in_changes_between_members_as_percent_of_their_mean_size": 0.0}, "ωB97M-V against r²SCAN+rVV10": {"on_each_member's_sign": {"agree": 3, "disagree": 0}, "on_each_pair's_order": {"agree": 2, "disagree": 0, "too_close_to_tell": 1}, "mean_difference": -0.0433, "mean_absolute_difference_as_percent_of_the_mean_size": 8.1, "mean_absolute_difference_in_changes_between_members_as_percent_of_their_mean_size": 9.1}}}]}